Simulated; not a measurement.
{"series": "Adsorption of C4F6 on H-ended Si", "what_changes": "the face", "about": "These values are gathered from the members' own records, and the series may have further members that aren't given here. A pair of members is compared in the methods that have both. The methods disagree on it if two put it in opposite orders, each by more than any stated margin, and it's otherwise too close to tell if one is within that margin. Signs are counted likewise. A percentage is null where the mean size is within the margin. Agreement between methods doesn't show that they're right.", "quantities": [{"quantity": "adsorption energy, in eV", "methods_and_checks": ["Plane-wave PAW DFT, with one adsorbate in a periodic slab's cell. A learned potential proposed the poses, r²SCAN+rVV10 relaxed the best, and the other functionals took its lowest structure, which they relaxed again on metals and left as it was elsewhere, so another form may be lower in them. Each value is for the lowest structure found in which the adsorbate stays whole, counted from the clean slab and the free adsorbate, and is negative for binding. A member that reacted in every start, or in effect in its lowest structure, is missing. Reactions weren't searched for and no barrier was calculated, so a member with no remark on a lower product may be only metastable too. Members can also differ in their cell, as each one's coverage shows, and unlike surfaces in their slab's thickness and in how fully they're ended."], "members": [{"member": "Si(100)-(2×1), with one H on each dimer atom", "note": "0.8 per nm²; no bond to the surface; the search also met a lower product of a reaction, at -2.51 eV in r²SCAN+rVV10; its class is unchecked against measurements", "r²SCAN+rVV10": -0.32, "rev-vdW-DF2": -0.27, "RPBE-D3": -0.2, "HSE06-D3": -0.3, "ωB97M-V": -0.37}, {"member": "Si(110), with one H on each top Si atom", "note": "0.8 per nm²; no bond to the surface; its class is unchecked against measurements", "r²SCAN+rVV10": -0.33, "rev-vdW-DF2": -0.29, "RPBE-D3": -0.23, "HSE06-D3": -0.3, "ωB97M-V": -0.36}, {"member": "Si(111), with one H on each top Si atom", "note": "0.9 per nm²; no bond to the surface; its class is unchecked against measurements", "r²SCAN+rVV10": -0.3, "rev-vdW-DF2": -0.28, "RPBE-D3": -0.23, "HSE06-D3": -0.3, "ωB97M-V": -0.33}], "agreement": {"margin": 0.05, "all methods": {"on_each_member's_sign": {"agree": 3, "disagree": 0}, "on_each_pair's_order": {"agree": 0, "disagree": 0, "too_close_to_tell": 3}}, "rev-vdW-DF2 against r²SCAN+rVV10": {"on_each_member's_sign": {"agree": 3, "disagree": 0}, "on_each_pair's_order": {"agree": 0, "disagree": 0, "too_close_to_tell": 3}, "mean_difference": 0.0367, "mean_absolute_difference_as_percent_of_the_mean_size": 11.6, "mean_absolute_difference_in_changes_between_members_as_percent_of_their_mean_size": null}, "RPBE-D3 against r²SCAN+rVV10": {"on_each_member's_sign": {"agree": 3, "disagree": 0}, "on_each_pair's_order": {"agree": 0, "disagree": 0, "too_close_to_tell": 3}, "mean_difference": 0.0967, "mean_absolute_difference_as_percent_of_the_mean_size": 30.5, "mean_absolute_difference_in_changes_between_members_as_percent_of_their_mean_size": null}, "HSE06-D3 against r²SCAN+rVV10": {"on_each_member's_sign": {"agree": 3, "disagree": 0}, "on_each_pair's_order": {"agree": 0, "disagree": 0, "too_close_to_tell": 3}, "mean_difference": 0.0167, "mean_absolute_difference_as_percent_of_the_mean_size": 5.3, "mean_absolute_difference_in_changes_between_members_as_percent_of_their_mean_size": null}, "ωB97M-V against r²SCAN+rVV10": {"on_each_member's_sign": {"agree": 3, "disagree": 0}, "on_each_pair's_order": {"agree": 0, "disagree": 0, "too_close_to_tell": 3}, "mean_difference": -0.0367, "mean_absolute_difference_as_percent_of_the_mean_size": 11.6, "mean_absolute_difference_in_changes_between_members_as_percent_of_their_mean_size": null}}}]}